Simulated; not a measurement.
{"formula": "YRhSn3", "space_group": "I4mm", "property": "Bader charges", "method": {"name": "r²SCAN, with Bader's analysis of the density", "program": "our DFT code", "known_error": "In our tests on over 100 crystals, our DFT code's and VASP's mean charges of an element differed by 0.01 e in the median, and by about 0.3 e at most, in perchlorates, where our DFT code's match a calculation with all the electrons."}, "notes": ["Sites are numbered by element in the order of the structure's list, and are given only where an element's atoms differ by 0.05 e or more.", "A Bader charge is not an oxidation state: in a salt it's usually smaller, and in an alloy it also counts how the atoms share the space.", "Our own script averages the atoms' charges, and gives any maximum of the density on a bond between two like atoms of a non-metal or metalloid to those atoms.", "Electrons between the atoms, as in an electride, count as an atom's unless the density has a maximum there.", "The values leave out spin–orbit coupling."], "structure": {"cell": {"a": 4.714, "c": 10.949}, "sites": [["Y", "2a", 0, 0, 0], ["Rh", "2a", 0, 0, 0.3242], ["Sn", "2a", 0, 0, 0.5529], ["Sn", "4b", 0, 0.5, 0.23]], "relaxed_in": "r²SCAN", "starting_structure": "a guess, made by putting other elements into a structure that a learned potential had relaxed, and scaling its cell"}, "values": {"mean_charges_e": {"Y": 1.68, "Rh": -1.15, "Sn": -0.18}, "charges_of_unlike_sites_e": {"Sn1": -0.57, "Sn2": 0.02}, "mean_basin_volumes_Å3": {"Y": 19.2, "Rh": 23.6, "Sn": 26.3}}, "ground_state": {"method": "r²SCAN", "program": "our DFT code", "energy_above_hull_meV_per_atom": 171, "magnetic_order": "none"}, "run_times": {"this_property": ["Our DFT code, r²SCAN single point with Bader charges (5 atoms, 864 k-points): 15 s on 4 vCPUs (AMD EPYC)."]}}